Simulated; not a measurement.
{"property": "nucleation of a metal on a surface: a small cluster, flat against heaped", "metal": "Bi", "atoms": 2, "substrate": "hydroxylated α-Al₂O₃(0001), with 15.3 bridging OH per nm²", "series": ["Bi clusters on hydroxylated α-Al₂O₃(0001), with 15.3 bridging OH per nm², by the number of atoms", "Clusters of 2 atoms on hydroxylated α-Al₂O₃(0001), with 15.3 bridging OH per nm², by the metal", "Clusters of 2 Bi atoms, by the substrate"], "slab": "The slab was cut from the bulk crystal, with 4 Al–O₃–Al layers, of which the lowest is held. Each outer Al was replaced by three H. Its back is bare and relaxed. Its cell has 154 atoms.", "method": "Plane-wave PAW DFT, with a dipole correction, a 2×2 k-mesh and 0.03 eV of Gaussian smearing, from which the energies are extrapolated to none. r²SCAN+rVV10 (cutoff 570 eV) chose the structures. PBEsol (510 eV) and rev-vdW-DF2 (510 eV) relaxed those again wherever they give a value, with no wider search. All are on r²SCAN+rVV10's lattice. HSE06+D3(BJ) (510 eV) gives single points on r²SCAN+rVV10's structures. In the DFT code each final energy had a search for lower electronic states with collinear spins, which doesn't try every magnetic order. There is no spin–orbit, zero-point or thermal term, and no vibrations were calculated. The free atom is in each method's lowest state, which needn't be the real atom's.", "search": "The learned potentials PET-MAD-S v1.6.0 and PET-OMat-S v1.0.0 (with D3) and a third one relaxed 350 random, grown and altered starts, and any that split or came within 4.3 Å of its periodic image was dropped. r²SCAN+rVV10 at 450 eV on a 1×1 k-mesh shifted off Γ began to relax 8 of their low structures, and went on with 4, of which 2 had the full settings. A potential also chose some of the relaxations' steps, but every structure here ends on DFT's own forces (at most 0.06 eV/Å, or 0.08 in the other relaxed methods).", "definitions": "A cluster is heaped if an atom sits on top of others, or stands over 1.2 Å above one and clearly further from the slab, so an upright one counts. Any other is called flat, and can be tilted, puckered or even three-dimensional. Either may be a saddle. One under which a bond of the slab has parted counts apart, as reacted. Reactions, alloying and defects weren't searched for. But for their difference, the energies are of the lower of flat and heaped, and a positive binding is a gain.", "known_errors": "This method missed our own marks against measurements. In r²SCAN+rVV10, dimers' binding on metals had a median error of 47% (0.09 eV; always guessing the measured median gives 34%), too strong in 6 of 14, with the right sign in 10 of 11 changes over 0.1 eV. Lone atoms' binding, nearly all on metals, had a median error of 26% (0.53 eV; always guessing the measured median gives 15%), too strong in 21 of 26, with the right sign in 48 of 62 changes over 0.1 eV. Whether the flat cluster of six is the lower gave the observed wetting in 50 of 59 pairs, and wrongly said 'wets' in 9 and 'does not wet' in 0, while guessing that metals alone are wetted gets 50. No nitride, silica or passivated face was among these. A search of twice the effort from another seed, on 25 random pairs of this sort, ended over 0.1 eV lower for 8 of 129 structures and as much higher for 1 (by at most 1.2 eV, or 11% of that one's binding against free atoms). It found 6 forms that the first hadn't, and missed 3. With a denser mesh (and a metal one layer thicker) or a wider sheet, the binding per atom of 12 clusters of four against free atoms moved by at most 0.09 eV (2%). Heaped less flat moved by at most 0.11 eV (10% of its mean size), but for one case whose new search missed the lowest heap, by 2.0 eV.", "note": "Its flat form's atoms differ in height by 1.0 Å, so that form isn't a level layer.", "energies_eV": {"binding per atom, against lone adatoms": {"r²SCAN+rVV10": 1.14, "PBEsol": 1.29, "rev-vdW-DF2": 1.24, "HSE06+D3(BJ)": 1.11}, "binding of the last atom, against a lone adatom": {"r²SCAN+rVV10": 2.28, "PBEsol": 2.58, "rev-vdW-DF2": 2.48, "HSE06+D3(BJ)": 2.22}, "binding per atom, against free atoms": {"r²SCAN+rVV10": 1.43, "PBEsol": 1.74, "rev-vdW-DF2": 1.76, "HSE06+D3(BJ)": 1.61}}, "agreement_on_the_sign": {"binding per atom, against lone adatoms": "all 4 methods agree"}, "forms_not_found": {"heaped": "The potentials' search gave no heaped structure, so DFT tried none."}, "structures_in_r²SCAN+rVV10": {"surface_cell_ang": [[12.58, 0.0], [-6.29, 10.89]], "flat": {"shape": "a line", "raised_atoms": 0, "distances_between_neighbours_ang": [2.66], "each_atom's_nearest_in_the_slab_ang": ["H 2.89, H 3.26", "O 2.66, H 2.93"], "heights_over_the_clean_slab's_highest_atom_but_H_ang": [3.68, 2.65], "largest_move_of_a_slab_atom_but_H_ang": 0.05, "bader_charge_e": 0.04, "atoms'_Hirshfeld_moments_muB": [0.2, -0.2], "moment_of_the_cell_muB": 0.0, "highest_filled_and_lowest_empty_level_on_the_mesh_from_the_vacuum_eV": [-4.94, -3.27], "binding_within_the_cluster_lifted_off_and_frozen_eV": 2.24, "binding_of_that_frozen_cluster_to_the_slab_eV": 0.62, "distance_to_its_periodic_image_ang": 10.3, "atoms_from_its_middle_ang": ["Bi -0.91 0.82 0.52", "Bi 0.91 -0.82 -0.52"], "nearest_slab_atoms_ang": ["O 0.89 -0.52 -3.16", "H -0.58 1.29 -2.31", "H 1.63 0.12 -3.20", "H -1.58 -0.66 -2.31", "H 3.01 -2.35 -2.33", "H 0.57 -3.51 -2.37"]}}, "states_in_HSE06+D3(BJ)": {"flat": {"moment_of_the_cell_muB": 0.0, "highest_filled_and_lowest_empty_level_on_the_mesh_from_the_vacuum_eV": [-5.16, -3.03]}, "clean slab": {"band_edges_from_the_vacuum_on_a_3x3_mesh_through_Gamma_eV": [-6.32, -0.63]}}, "lone_adatom": {"binding_against_the_free_atom_eV": {"r²SCAN+rVV10": 0.29, "PBEsol": 0.45, "rev-vdW-DF2": 0.52, "HSE06+D3(BJ)": 0.5}, "in_r²SCAN+rVV10": {"each_atom's_nearest_in_the_slab_ang": ["O 2.30"], "heights_over_the_clean_slab's_highest_atom_but_H_ang": [2.32], "largest_move_of_a_slab_atom_but_H_ang": 0.1, "bader_charge_e": 0.0, "atoms'_Hirshfeld_moments_muB": [0.9], "moment_of_the_cell_muB": 1.0, "highest_filled_and_lowest_empty_level_on_the_mesh_from_the_vacuum_eV": [-3.81, -2.91]}}, "free_atom's_unpaired_electrons": {"r²SCAN+rVV10": 3.0, "PBEsol": 3.0, "rev-vdW-DF2": 3.0, "HSE06+D3(BJ)": 3.0}, "clean_slab_in_r²SCAN+rVV10": {"band_edges_from_the_vacuum_on_a_3x3_mesh_through_Gamma_eV": [-5.57, -0.57]}, "run_times": ["relaxations with a learned potential, and not DFT, 6 runs (155 to 156 atoms): 1 to 15 s each on one shared H100.", "search for a cluster's structures on the learned potential PET-MAD-S v1.6.0, 2 runs (155 to 156 atoms): 291 to 613 s each on 8 vCPUs (AMD EPYC, Intel Xeon).", "search for a cluster's structures on the learned potential PET-OMat-S v1.0.0, 2 runs (155 to 156 atoms): 1,161 to 1,703 s each on 8 vCPUs (AMD EPYC).", "r²SCAN+rVV10 points of a first look at a cluster, in the DFT code, 7 runs (155 to 156 atoms): 213 to 760 s each on 8 vCPUs (AMD EPYC, AMD EPYC 9755, Intel Xeon).", "r²SCAN+rVV10 points of a first look at a cluster (first steps chosen on PET-MAD-S v1.6.0, corrected to them), in the DFT code, 5 runs (155 to 156 atoms): 230 to 604 s each on 8 vCPUs (AMD EPYC, AMD EPYC 9755, Intel Xeon).", "r²SCAN+rVV10 points of a first look at a cluster (first steps chosen on PET-OMat-S v1.0.0, corrected to them), in the DFT code, 4 runs (155 to 156 atoms): 174 to 272 s each on 8 vCPUs (AMD EPYC, AMD EPYC 9755).", "r²SCAN+rVV10 points that relax a cluster (first steps chosen on PET-MAD-S v1.6.0, corrected to them), in the DFT code, 3 runs (155 to 156 atoms): 94 to 137 s each on 8 vCPUs (AMD EPYC, Intel Xeon).", "r²SCAN+rVV10 points that relax a cluster, in the DFT code, 4 runs (155 to 156 atoms): 73 to 752 s each on 8 vCPUs (AMD EPYC, Intel Xeon).", "r²SCAN+rVV10 points that relax a cluster, with the search for lower states (first steps chosen on PET-MAD-S v1.6.0, corrected to them), in the DFT code, 2 runs (155 to 156 atoms): 330 to 1,669 s each on 16 vCPUs (AMD EPYC, Intel Xeon).", "r²SCAN+rVV10 points that relax a cluster, with the search for lower states, in the DFT code, 2 runs (155 to 156 atoms): 669 to 687 s each on 16 vCPUs (AMD EPYC).", "PBEsol points that relax a cluster, with the search for lower states, in the DFT code (156 atoms): 446 s on 16 vCPUs (Intel Xeon).", "rev-vdW-DF2 points that relax a cluster, with the search for lower states, in the DFT code (156 atoms): 270 s on 16 vCPUs (AMD EPYC).", "HSE06+D3(BJ) single point of a cluster on its slab, with the search for lower states, in the DFT code, 2 runs (155 to 156 atoms): 908 to 1,784 s each on 32 vCPUs (AMD EPYC, Intel Xeon).", "r²SCAN+rVV10 single points of a cluster lifted off its slab, with the search for lower states, in the DFT code (2 atoms): 357 s on 8 vCPUs (Intel Xeon).", "r²SCAN+rVV10 relaxation of a clean slab (154 atoms): 156 s on 16 vCPUs (AMD EPYC).", "test of whether clusters break a slab's bonds, on the learned potential PET-MAD-S v1.6.0 (158 atoms): 183 s on 4 vCPUs (Intel Xeon).", "test of whether clusters break a slab's bonds, on the learned potential PET-OMat-S v1.0.0 (158 atoms): 370 s on 4 vCPUs (Intel Xeon).", "drawing of a cluster's random starts, 14 runs (155 to 160 atoms): 2 to 3 s each on 4 vCPUs (Intel Xeon).", "r²SCAN+rVV10 points that relax a cluster (first steps chosen on PET-OMat-S v1.0.0, corrected to them), in the DFT code (155 atoms): 441 s on 8 vCPUs (Intel Xeon).", "PBEsol relaxation of a clean slab, 2 runs (154 atoms): 37 to 89 s each on 16 vCPUs (AMD EPYC).", "PBEsol points that relax a cluster, with the search for lower states (first steps chosen on PET-MAD-S v1.6.0, corrected to them), in the DFT code (155 atoms): 338 s on 16 vCPUs (Intel Xeon).", "rev-vdW-DF2 relaxation of a clean slab, 2 runs (154 atoms): 47 to 117 s each on 16 vCPUs (AMD EPYC).", "rev-vdW-DF2 points that relax a cluster, with the search for lower states (first steps chosen on PET-MAD-S v1.6.0, corrected to them), in the DFT code (155 atoms): 526 s on 16 vCPUs (Intel Xeon).", "r²SCAN+rVV10 single point of a clean slab, with the search for lower states, in the DFT code (154 atoms): 119 s on 16 vCPUs (AMD EPYC).", "r²SCAN+rVV10 states of a free atom in the DFT code (1 atoms): 66 s on 8 vCPUs (AMD EPYC).", "r²SCAN+rVV10 single point of a clean slab, for its band edges, in the DFT code (154 atoms): 10 s on one H200.", "PBEsol single point of a clean slab, with the search for lower states, in the DFT code (154 atoms): 77 s on 16 vCPUs (AMD EPYC).", "PBEsol states of a free atom in the DFT code (1 atoms): 16 s on 8 vCPUs (AMD EPYC).", "rev-vdW-DF2 single point of a clean slab, with the search for lower states, in the DFT code (154 atoms): 87 s on 16 vCPUs (AMD EPYC).", "rev-vdW-DF2 states of a free atom in the DFT code (1 atoms): 38 s on 8 vCPUs (AMD EPYC).", "HSE06+D3(BJ) single point of a clean slab, with the search for lower states, in the DFT code (154 atoms): 43 s on one H200.", "HSE06+D3(BJ) states of a free atom in the DFT code (1 atoms): 33 s on 8 vCPUs (AMD EPYC).", "HSE06+D3(BJ) single point of a clean slab, for its band edges, in the DFT code (154 atoms): 13 s on one H100."]}